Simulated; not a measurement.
{"formula": "CaAuGa3", "space_group": "Cmcm", "property": "plasma frequency and Fermi velocity", "method": {"name": "r²SCAN", "program": "The DFT code and BoltzTraP2 26.3.1", "known_error": "In our tests on 28 metals, its plasma frequencies missed the measured ones by 13% in the median and were mostly too high, most of all in the magnets Fe and FeSn, at 1.7 and 2.6 times the measured."}, "notes": ["BoltzTraP2 interpolated the bands from 1205 irreducible k-points. The sums over the Fermi surface are at 300 K, without spin–orbit coupling. The plasma frequency is Drude's, unscreened. All electrons are taken to have one mean free path λ, which isn't calculated. Correlations that make electrons heavier are left out."], "values": {"plasma_frequency_eV": 5.66, "rms_fermi_velocity_1e5_m_per_s": 8.95, "resistivity_times_mean_free_path_1e-16_ohm_m2": 14.3, "lowest_plasma_frequency_eV": 5.39, "highest_plasma_frequency_eV": 5.88, "resistivity_times_mean_free_path_along_best_axis_1e-16_ohm_m2": 13.2, "resistivity_times_mean_free_path_along_worst_axis_1e-16_ohm_m2": 15.9}, "structure": {"cell": {"a": 5.936, "b": 11.287, "c": 5.907}, "sites": [["Ca", "4c", 0, 0.2497, 0.25], ["Au", "4c", 0, 0.8615, 0.25], ["Ga", "4c", 0, 0.639, 0.25], ["Ga", "8e", 0.2532, 0, 0]], "relaxed_in": "r²SCAN", "starting_structure": "a guess, made by putting other elements into another crystal's structure, and relaxing or resizing it with learned potentials"}, "ground_state": {"method": "r²SCAN", "program": "dft", "energy_above_hull_meV_per_atom": 0, "magnetic_order": "none"}, "notes_on_the_results": {"notes": ["The plasma frequency is 5.88 eV along c, 5.70 along a and 5.39 along b, with a root mean square of 5.66. On their own k-mesh, these sums have 0.30 states per eV and atom at the Fermi level.", "The resistivity times λ is 13.2 × 10⁻¹⁶ Ω m² along c, 14.1 along a and 15.9 along b, with a harmonic mean of 14.3."]}, "run_times": {"this_property": ["r²SCAN single point with band energies, 7 runs (10 atoms, 256 k-points): from 10 s (bands at 72 k-points) to 39 s (bands at 1,205 k-points) on 16 vCPUs (AMD EPYC), summing to 2.6 min.", "BoltzTraP2, band interpolation and Boltzmann transport, 4 runs (10 atoms, 6 bands): from 9 s (179 irreducible k-points) to 19 s (1,205 irreducible k-points) on 4 vCPUs (AMD EPYC), summing to 49 s.", "Together these used 45 vCPU-minutes."]}}